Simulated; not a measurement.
{"material": "P-4m2 AlGaAs₂(112) [zincblende (110)] on P2₁/c La₂Si₂O₇(011)", "family": "junctions of semiconductors and insulators", "design": {"substrate": "La2Si2O7", "film": "AlGaAs2", "fit": 1}, "method": "One abrupt interface between two stoichiometric slabs in vacuum, at 0 K, with the film strained to the substrate. Indices are on the axes of each space group's standard setting. Each crystal was relaxed beforehand in r²SCAN+rVV10 in VASP. The learned potential PET-MAD ranked its faces and endings, and with D3 chose the arrangement, and but for magnetic metals and some other magnets set the film's thinning and inner displacements and each slab's far face, which DFT holds as they are. r²SCAN+rVV10 in our DFT code (PAW, 480 eV, dipole correction) relaxed up to 6 Å on each side of the interface, and the same atoms of each slab alone, for up to three pairs of endings. The values are those of the pair with the highest work of separation less the cost of its two cuts, which is the potential's less what the bare slabs gain in DFT. Band edges are those of the unstrained bulk crystals in HSE06, plus any spin–orbit shift from r²SCAN in VASP, lined up by the atoms' potentials in each slab's middle, and followed to the interface along any field there.", "check_against_measurements": {"summary": "The valence offsets were compared with published measurements on 103 pairs, whatever face was measured, and the conduction offsets on 40, many of them derived from measured gaps. They were 0.91 and 0.93 eV off (root mean square). Half of the valence offsets were within 0.38 eV, but 19 missed by over 1 eV, and the worst by 3.9 eV. Sorted afterwards, those with a face that is said to be made neutral by a partly filled plane, or with a warning of a field, did no better than predicting no change, and those with a gap of over 6 eV were about 1.2 eV off. The work and the dipole are unchecked. About a fifth of the library was added after this comparison: most of its magnets, ordered alloys and semimetals, every crystal of over 24 atoms, and those with Pr, Nd or a noble gas.", "properties": {"valence offset": {"bar": "missed, with a mean error in a change of 0.92 eV, against a bar of 0.35 and 1.76 for predicting no change", "least_change_taken_as_resolved": "0.95 eV"}, "conduction offset": {"bar": "missed, with a mean error in a change of 0.70 eV, against a bar of 0.35 and 1.42 for predicting no change", "least_change_taken_as_resolved": "0.95 eV"}}}, "warnings": ["Only those faces of La₂Si₂O₇ that have small cells were tried, so it may have one of lower energy.", "AlGaAs₂ is a small ordered cell, which stands for a crystal whose mixed atoms are usually disordered. Its gap and band edges may differ from a random one's by a few tenths of an eV.", "Nothing tests how far the two crystals would react in time, or whether this interface could be grown. Other faces, endings or oxygen contents can give very different values."], "caution": "Some of these results are doubtful; see the notes after them.", "substrate": {"formula": "La2Si2O7", "space_group": "P2_1/c", "lattice_lengths_A": [5.424, 8.746, 14.177], "face": "(011)", "cells_in_the_ending": 1, "outer_planes_before_relaxing": "La, La at 0.4 Å, O₂ at 0.9 Å, O₃ at 1.4 Å (the cut goes through a plane of La₂O, and leaves it partly filled, with La)", "on_the_relaxed_bare_face": "each element's outermost atom lies at a depth of 0.0 Å for La, 0.2 Å for O and 1.2 Å for Si", "hse06_gap_eV": 6.95, "r2scan_rvv10_gap_without_spin_orbit_coupling_eV": 5.57, "spin_orbit_coupling_included": true, "bare_ionisation_energy_eV": 5.21, "bare_electron_affinity_eV": -1.74}, "film": {"formula": "AlGaAs2", "space_group": "P-4m2", "lattice_lengths_A": [3.996, 3.996, 5.672], "face": "(112)", "cells_in_the_ending": 1, "outer_planes_before_relaxing": "AlGaAs₂, AlGaAs₂ at 2.0 Å", "on_the_relaxed_bare_face": "each element's outermost atom lies at a depth of 0.0 Å for As, 0.7 Å for Al and 0.7 Å for Ga", "note": "The lattice lengths are the unstrained crystal's, and the bare levels the strained film's.", "hse06_gap_eV": 1.75, "r2scan_rvv10_gap_without_spin_orbit_coupling_eV": 1.46, "spin_orbit_coupling_included": true, "bare_ionisation_energy_eV": 5.37, "bare_electron_affinity_eV": 3.62}, "fit": "2 cells of AlGaAs₂(112) on 1 of La₂Si₂O₇(011), with [1-10] along [100], in 85.6 Å² and 220 atoms; the film is strained by −1.4% and −4.0% in the plane and +2.1% along its normal", "values": {"valence_offset_eV": 2.64, "conduction_offset_eV": -2.56, "work_of_separation_J_per_m2": 0.87, "shortest_distance_across_A": 1.8, "interface_dipole_eV": 2.81, "alignment": "straddling (type I), with the lower conduction edge in AlGaAs₂ and the higher valence edge in AlGaAs₂"}, "standard_errors": {}, "definitions": {"valence_offset_eV": "The film's valence edge less the substrate's.", "conduction_offset_eV": "The film's conduction edge less the substrate's.", "work_of_separation_J_per_m2": "The energy to part the interface into two relaxed slabs, with the film still strained.", "shortest_distance_across_A": "The shortest distance between an atom of the substrate and one of the film.", "interface_dipole_eV": "How far joining raises the film's levels against the substrate's, from where a common vacuum level puts them."}, "search": ["the learned potential PET-MAD, with D3's dispersion, relaxed 32 placings, and has a work of separation of 0.86 J/m² for this one", "La₂Si₂O₇ ends, before relaxing and in one cell of its face, in La, La at 0.4 Å, O₂ at 0.9 Å, O₃ at 1.4 Å (the cut goes through a plane of La₂O, and leaves it partly filled, with La)", "AlGaAs₂ ends, before relaxing and in one cell of its face, in AlGaAs₂, AlGaAs₂ at 2.0 Å", "AlGaAs₂'s indices are on its ordered cell's axes, and its (112) is the (110) face of its parent zincblende"], "other_endings": [], "bonding": "shortest distance across 1.80 Å (Al–O, the film's atom first); contacts within 1.17 times their covalent radii and 0.7 Å of both atoms' shortest: Al–O 2.3 per nm² at 1.80–1.88 Å, As–La 4.7 per nm² at 2.97–3.36 Å", "structure": {"cell_A": [[5.424, 0.0, 0.0], [-0.094, 15.782, 0.0], [0.0, 0.0, 57.6]], "symbols": "La La O O O O O La O Si O O Si O Si Si O O O La O O O O La O O O Si Si O Si O O Si O La O O O O O La La La La O O O O O La O Si O O Si O Si Si O O O La O O O O La O O O Si Si O Si O O Si O La O O O O O La La La La O O O O O La O Si O O Si O Si Si O O O La O O O O La O O O Si Si O Si O O Si O La O O O O O La La As Ga Al As As Ga Al As As Ga Al As As Ga Al As As Ga Al As As Ga Al As As Ga Al As As Ga Al As As Ga Al As As Ga Al As As Ga Al As As Ga Al As As Ga Al As As Ga Al As As Ga Al As As Ga Al As As Ga Al As As Ga Al As As Ga Al As As Ga Al As As Ga Al As As Ga Al As", "substrate_atoms": 132, "positions_from_the_learned_potential_A": [[4.16, 8.81, 6.86], [4.36, 2.79, 7.07], [2.6, 10.46, 7.08], [-0.06, 10.71, 7.44], [1.25, 2.45, 7.29], [4.0, 0.8, 7.68], [0.51, 7.66, 7.52], [3.93, 12.67, 8.07], [2.92, 4.25, 8.26], [1.4, 10.67, 8.17], [3.04, 7.55, 8.38], [0.16, 4.46, 8.34], [1.49, 3.54, 8.47], [5.3, 14.54, 8.74], [1.48, 7.85, 8.81], [4.06, 15.57, 8.93], [1.75, 12.05, 8.9], [2.79, 14.56, 9.06], [1.4, 9.43, 9.24], [4.2, 5.78, 9.71], [1.45, 2.93, 10.01], [1.0, 6.94, 10.04], [4.53, 12.32, 10.16], [4.27, 0.71, 10.27], [1.28, 13.65, 10.65], [3.96, 10.02, 11.23], [2.75, 4.85, 11.4], [3.74, 7.36, 11.48], [1.52, 3.78, 11.4], [4.14, 11.61, 11.54], [0.16, 4.64, 11.68], [4.21, 0.27, 11.83], [-0.08, 15.01, 12.18], [2.79, 12.22, 12.21], [3.97, 8.76, 12.22], [2.75, 15.26, 12.25], [1.4, 6.82, 12.38], [-0.04, 11.92, 12.54], [1.87, 2.88, 12.69], [4.5, 1.54, 12.78], [5.34, 8.67, 13.12], [2.75, 8.84, 13.32], [4.08, 3.81, 13.52], [1.36, 0.88, 13.67], [4.07, 13.66, 13.95], [1.35, 10.73, 14.11], [2.68, 5.7, 14.3], [0.09, 5.87, 14.51], [0.93, 13.0, 14.84], [3.55, 11.66, 14.93], [0.04, 2.62, 15.08], [4.02, 7.72, 15.25], [2.58, 15.06, 15.37], [1.45, 5.78, 15.4], [2.63, 2.32, 15.41], [-0.01, 15.32, 15.45], [1.21, 14.27, 15.8], [5.3, 9.88, 15.9], [1.28, 2.92, 16.09], [3.94, 10.74, 16.2], [1.74, 7.15, 16.2], [2.71, 9.69, 16.31], [1.45, 4.51, 16.4], [4.11, 0.99, 16.89], [1.22, 13.83, 17.36], [0.89, 2.11, 17.43], [4.54, 7.59, 17.47], [4.11, 11.64, 17.54], [1.32, 8.71, 18.02], [3.98, 5.18, 18.5], [2.71, 0.0, 18.6], [3.69, 2.54, 18.7], [1.39, 14.73, 18.7], [4.15, 6.77, 18.81], [0.03, 15.59, 19.0], [4.12, 11.21, 19.11], [5.34, 10.16, 19.46], [2.79, 7.38, 19.49], [3.97, 3.91, 19.5], [2.75, 10.42, 19.53], [1.4, 1.97, 19.66], [5.38, 7.08, 19.82], [1.78, 13.81, 19.97], [4.4, 12.47, 20.06], [5.34, 3.82, 20.4], [2.75, 3.99, 20.6], [3.98, 14.75, 20.8], [1.26, 11.81, 20.95], [4.07, 8.82, 21.23], [1.35, 5.88, 21.39], [2.68, 0.85, 21.58], [0.09, 1.02, 21.79], [0.93, 8.15, 22.12], [3.55, 6.81, 22.21], [-0.05, 13.55, 22.36], [4.02, 2.88, 22.53], [2.58, 10.21, 22.65], [1.45, 0.93, 22.66], [2.57, 13.29, 22.6], [-0.02, 10.46, 22.73], [1.21, 9.42, 23.05], [5.27, 5.09, 23.27], [1.22, 13.85, 23.33], [3.9, 5.96, 23.55], [1.68, 2.35, 23.36], [2.69, 4.86, 23.54], [1.37, 15.45, 23.67], [3.89, 11.77, 24.28], [1.27, 8.91, 24.56], [1.04, 13.02, 24.69], [4.43, 2.55, 24.79], [3.96, 6.78, 24.98], [1.21, 3.86, 25.16], [4.36, 0.27, 26.19], [2.38, 10.87, 26.02], [4.09, 13.34, 26.18], [1.18, 9.76, 25.93], [3.94, 1.9, 26.18], [5.28, 10.7, 25.96], [3.97, 6.04, 26.47], [5.35, 5.25, 26.53], [2.35, 2.04, 26.42], [3.71, 14.69, 26.93], [2.57, 5.28, 26.57], [0.99, 12.6, 26.9], [4.87, 2.48, 27.36], [1.22, 8.65, 27.07], [4.07, 6.89, 27.95], [4.64, 14.7, 28.35], [2.13, 14.78, 27.2], [1.22, 6.7, 27.91], [0.94, 0.89, 27.84], [2.42, 8.65, 50.74], [3.62, 6.7, 50.03], [3.64, 2.74, 50.04], [2.47, 4.72, 50.73], [5.39, 2.75, 48.4], [1.34, 8.68, 48.52], [1.37, 4.72, 48.54], [5.38, 6.69, 48.39], [2.64, 4.73, 46.41], [4.04, 2.76, 46.36], [4.04, 6.7, 46.36], [2.63, 8.66, 46.41], [5.37, 6.71, 44.34], [1.34, 4.73, 44.35], [1.34, 8.68, 44.35], [5.4, 2.74, 44.35], [2.65, 8.68, 42.3], [4.04, 6.7, 42.3], [4.08, 2.75, 42.31], [2.68, 4.71, 42.31], [5.4, 2.75, 40.26], [1.31, 8.67, 40.26], [1.36, 4.72, 40.26], [5.38, 6.68, 40.27], [2.67, 4.72, 38.21], [4.06, 2.74, 38.22], [4.06, 6.68, 38.22], [2.65, 8.64, 38.22], [5.37, 6.69, 36.17], [1.34, 4.71, 36.18], [1.34, 8.65, 36.18], [5.4, 2.72, 36.18], [2.66, 8.64, 34.15], [4.08, 6.68, 34.07], [4.06, 2.76, 34.18], [2.67, 4.73, 34.13], [0.07, 2.78, 32.21], [1.32, 8.6, 32.13], [1.4, 4.8, 32.05], [5.31, 6.67, 31.9], [2.51, 4.64, 29.9], [3.67, 10.61, 30.52], [3.8, 6.76, 29.82], [2.4, 8.72, 30.0], [2.47, 0.76, 50.74], [3.57, 14.59, 50.03], [3.59, 10.63, 50.04], [2.43, 12.61, 50.73], [5.35, 10.64, 48.4], [1.38, 0.79, 48.52], [1.32, 12.61, 48.54], [5.34, 14.58, 48.39], [2.59, 12.62, 46.41], [4.0, 10.65, 46.36], [3.99, 14.59, 46.36], [2.68, 0.77, 46.41], [5.33, 14.61, 44.34], [1.29, 12.63, 44.35], [1.38, 0.79, 44.35], [5.35, 10.63, 44.35], [2.7, 0.79, 42.3], [3.99, 14.59, 42.3], [4.04, 10.64, 42.31], [2.63, 12.6, 42.31], [5.35, 10.65, 40.26], [1.36, 0.77, 40.26], [1.31, 12.61, 40.26], [5.33, 14.57, 40.27], [2.63, 12.61, 38.21], [4.01, 10.63, 38.22], [4.01, 14.58, 38.22], [2.7, 0.75, 38.22], [5.33, 14.58, 36.17], [1.29, 12.6, 36.18], [1.38, 0.76, 36.18], [5.35, 10.61, 36.18], [2.74, 0.75, 34.18], [4.02, 14.54, 34.11], [4.01, 10.63, 34.18], [2.61, 12.59, 34.12], [-0.04, 10.63, 32.18], [1.38, 0.73, 32.19], [1.35, 12.62, 32.04], [5.33, 14.54, 32.04], [2.49, 12.57, 29.88], [3.81, 2.81, 30.55], [3.94, 14.51, 30.01], [2.72, 0.76, 30.19]], "relaxed_positions_A": [[4.16, 8.81, 6.86], [4.36, 2.79, 7.07], [2.6, 10.46, 7.08], [-0.06, 10.71, 7.44], [1.25, 2.45, 7.29], [4.0, 0.8, 7.68], [0.51, 7.66, 7.52], [3.93, 12.67, 8.07], [2.92, 4.25, 8.26], [1.4, 10.67, 8.17], [3.04, 7.55, 8.38], [0.16, 4.46, 8.34], [1.49, 3.54, 8.47], [5.3, 14.54, 8.74], [1.48, 7.85, 8.81], [4.06, 15.57, 8.93], [1.75, 12.05, 8.9], [2.79, 14.56, 9.06], [1.4, 9.43, 9.24], [4.2, 5.78, 9.71], [1.45, 2.93, 10.01], [1.0, 6.94, 10.04], [4.53, 12.32, 10.16], [4.27, 0.71, 10.27], [1.28, 13.65, 10.65], [3.96, 10.02, 11.23], [2.75, 4.85, 11.4], [3.74, 7.36, 11.48], [1.52, 3.78, 11.4], [4.14, 11.61, 11.54], [0.16, 4.64, 11.68], [4.21, 0.27, 11.83], [-0.08, 15.01, 12.18], [2.79, 12.22, 12.21], [3.97, 8.76, 12.22], [2.75, 15.26, 12.25], [1.4, 6.82, 12.38], [-0.04, 11.92, 12.54], [1.87, 2.88, 12.69], [4.5, 1.54, 12.78], [5.34, 8.67, 13.12], [2.75, 8.84, 13.32], [4.08, 3.81, 13.52], [1.36, 0.88, 13.67], [4.07, 13.66, 13.95], [1.35, 10.73, 14.11], [2.68, 5.7, 14.3], [0.09, 5.87, 14.51], [0.93, 13.0, 14.84], [3.55, 11.66, 14.93], [0.04, 2.62, 15.08], [4.02, 7.72, 15.25], [2.58, 15.06, 15.37], [1.45, 5.78, 15.4], [2.63, 2.32, 15.41], [-0.01, 15.32, 15.45], [1.21, 14.27, 15.8], [5.3, 9.88, 15.9], [1.28, 2.92, 16.09], [3.94, 10.74, 16.2], [1.74, 7.15, 16.2], [2.71, 9.69, 16.31], [1.45, 4.51, 16.4], [4.11, 0.99, 16.89], [1.22, 13.83, 17.36], [0.89, 2.11, 17.43], [4.54, 7.59, 17.47], [4.11, 11.64, 17.54], [1.32, 8.71, 18.02], [3.98, 5.18, 18.5], [2.71, 0.0, 18.6], [3.69, 2.54, 18.7], [1.39, 14.73, 18.7], [4.15, 6.77, 18.81], [0.03, 15.59, 19.0], [4.12, 11.21, 19.11], [5.34, 10.16, 19.46], [2.79, 7.38, 19.49], [3.97, 3.91, 19.5], [2.75, 10.42, 19.53], [1.4, 1.97, 19.66], [5.38, 7.08, 19.82], [1.78, 13.81, 19.97], [4.4, 12.47, 20.06], [5.34, 3.82, 20.4], [2.75, 3.99, 20.6], [3.98, 14.75, 20.8], [1.26, 11.81, 20.95], [4.07, 8.82, 21.23], [1.35, 5.88, 21.39], [2.68, 0.85, 21.58], [0.09, 1.02, 21.79], [0.93, 8.15, 22.12], [3.55, 6.81, 22.21], [-0.05, 13.55, 22.36], [4.02, 2.88, 22.53], [2.58, 10.21, 22.65], [1.45, 0.93, 22.66], [2.57, 13.29, 22.6], [-0.03, 10.46, 22.74], [1.21, 9.42, 23.06], [5.26, 5.08, 23.28], [1.22, 13.86, 23.33], [3.89, 5.95, 23.55], [1.68, 2.35, 23.37], [2.69, 4.86, 23.55], [1.37, 15.46, 23.68], [3.89, 11.78, 24.25], [1.26, 8.9, 24.57], [1.05, 13.02, 24.69], [4.42, 2.58, 24.84], [3.96, 6.79, 24.98], [1.21, 3.87, 25.14], [4.33, 0.29, 26.21], [2.36, 10.89, 26.02], [4.08, 13.36, 26.16], [1.17, 9.78, 25.94], [3.91, 1.92, 26.22], [5.26, 10.71, 25.97], [3.96, 6.04, 26.47], [5.33, 5.25, 26.54], [2.32, 2.06, 26.44], [3.71, 14.69, 26.93], [2.56, 5.29, 26.58], [0.97, 12.61, 26.88], [4.81, 2.47, 27.45], [1.2, 8.68, 27.1], [4.05, 6.9, 27.95], [4.65, 14.67, 28.34], [2.13, 14.78, 27.25], [1.2, 6.7, 27.87], [0.92, 0.88, 27.85], [2.45, 8.66, 50.74], [3.64, 6.71, 50.03], [3.66, 2.75, 50.04], [2.5, 4.73, 50.73], [5.41, 2.76, 48.4], [1.36, 8.68, 48.52], [1.39, 4.72, 48.54], [5.41, 6.69, 48.39], [2.66, 4.74, 46.41], [4.07, 2.77, 46.36], [4.06, 6.71, 46.36], [2.65, 8.67, 46.4], [5.4, 6.72, 44.34], [1.36, 4.74, 44.34], [1.36, 8.69, 44.35], [5.42, 2.75, 44.35], [2.67, 8.69, 42.3], [4.06, 6.71, 42.3], [4.11, 2.76, 42.3], [2.7, 4.72, 42.31], [5.42, 2.76, 40.25], [1.34, 8.67, 40.26], [1.38, 4.73, 40.26], [5.4, 6.68, 40.27], [2.7, 4.73, 38.21], [4.08, 2.75, 38.22], [4.08, 6.69, 38.22], [2.67, 8.65, 38.22], [5.4, 6.69, 36.17], [1.36, 4.71, 36.17], [1.36, 8.66, 36.17], [5.42, 2.72, 36.18], [2.67, 8.64, 34.14], [4.1, 6.69, 34.06], [4.09, 2.77, 34.15], [2.68, 4.74, 34.13], [0.09, 2.79, 32.17], [1.34, 8.61, 32.11], [1.42, 4.81, 32.04], [5.31, 6.68, 31.87], [2.52, 4.67, 29.89], [3.7, 10.63, 30.49], [3.78, 6.78, 29.8], [2.4, 8.75, 29.97], [2.49, 0.77, 50.74], [3.6, 14.6, 50.03], [3.61, 10.64, 50.04], [2.45, 12.62, 50.73], [5.37, 10.65, 48.4], [1.41, 0.79, 48.52], [1.34, 12.61, 48.54], [5.36, 14.59, 48.39], [2.62, 12.63, 46.41], [4.02, 10.66, 46.36], [4.01, 14.6, 46.36], [2.7, 0.78, 46.4], [5.35, 14.61, 44.34], [1.31, 12.63, 44.34], [1.41, 0.8, 44.35], [5.38, 10.64, 44.35], [2.72, 0.8, 42.3], [4.01, 14.6, 42.3], [4.06, 10.65, 42.3], [2.65, 12.61, 42.31], [5.37, 10.65, 40.25], [1.38, 0.78, 40.26], [1.34, 12.62, 40.26], [5.35, 14.57, 40.27], [2.65, 12.62, 38.21], [4.04, 10.64, 38.22], [4.04, 14.58, 38.22], [2.72, 0.76, 38.22], [5.35, 14.58, 36.17], [1.31, 12.6, 36.17], [1.41, 0.77, 36.17], [5.38, 10.61, 36.18], [2.75, 0.76, 34.17], [4.05, 14.56, 34.1], [4.03, 10.64, 34.16], [2.64, 12.6, 34.13], [-0.02, 10.63, 32.16], [1.41, 0.74, 32.17], [1.38, 12.62, 32.04], [5.36, 14.55, 32.02], [2.5, 12.57, 29.87], [3.86, 2.83, 30.44], [3.94, 14.51, 29.99], [2.76, 0.77, 30.18]], "largest_force_eV_per_A": 0.077}, "notes_on_the_results": {"warnings": ["Alone, the slab of La₂Si₂O₇ has states deep in its gap, as a face that isn't fully reconstructed does. Its bare levels, the dipole and the work may therefore be far from a real surface's, and so may the line-up where the crystals hardly bond."]}, "run_times": ["structure search with the learned potential PET-MAD and D3 (220 atoms): 1,169 s on 16 vCPUs (AMD EPYC).", "r²SCAN+rVV10 potentials and edges of a bulk crystal in our DFT code, 2 runs (4 to 44 atoms): 7 to 11 s each on 16 vCPUs (AMD EPYC, Intel Xeon).", "HSE06 band edges of a bulk crystal in our DFT code (44 atoms): 19 s on 60 vCPUs (AMD EPYC).", "HSE06 band edges of a bulk crystal in our DFT code (4 atoms): 9 s on 16 vCPUs (AMD EPYC).", "r²SCAN+rVV10 relaxation of a slab in our DFT code, 3 runs (88 to 220 atoms): 146 to 2,737 s each on 16 vCPUs (AMD EPYC, Intel Xeon).", "r²SCAN+rVV10 single point of a slab in our DFT code, 3 runs (88 to 220 atoms): 64 to 341 s each on 16 vCPUs (AMD EPYC, Intel Xeon)."]}